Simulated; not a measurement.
{"property": "binding of a point defect to a dislocation", "host": "Ag", "host_structure": "fcc", "dislocation": "1/2⟨110⟩ edge dislocation", "burgers_vector": "1/2⟨110⟩, 2.87 Å long", "line": "⟨112⟩", "glide_plane": "{111}", "defect": "In in place of Ag", "series": ["Substitutes for Ag, and its vacancy, at the 1/2⟨110⟩ edge dislocation in Ag, by defect", "In in place of Ag at the dislocations of Ag, by dislocation", "Substitutional In at the 1/2⟨110⟩ edge dislocation in fcc elements, by host"], "definition": "The defect's energy in the perfect crystal less that at its best place found at the core, each over the same cell without it, so that a positive value means attraction. The defect is defined by the atoms added and removed, and may take any shape.", "cell": "A periodic cell of 744 atoms, 9.9 Å long along the line, has two straight dislocations of opposite sign. Each lies 25 Å from the nearest other, and the cell was strained to cancel its mean normal stresses across the line, which leaves shear stresses of up to 0.5 GPa. Like dislocations repeat every 45 Å on a glide plane, which makes a split or spread core narrower than a lone one. One dislocation takes the defect.", "method": "Plane-wave PAW DFT in our DFT code, at 0 K, with no vibrations or spin–orbit coupling. Every run has a cutoff of 330 eV (the middle of its fade, and below the program's default for many elements), with our DFT code's larger frozen core for Ag, and Gaussian smearing of 0.25 eV. PBEsol relaxed the structures, at its own lattice. The values in r²SCAN and RPBE are single points on those, scaled to each one's own volume. Each supercell's energy follows our DFT code's search for lower electronic states, magnetic ones included. The reference is a perfect supercell of 288 atoms with the same length along the line. Forces are under 0.02 eV/Å, with the atoms over 11 Å across the line from the defect held, on a 1×1×2 k-mesh that is shifted by a quarter step. Half-shifted meshes of 2×2×6 and 3×3×6 in the two cells, run from the same moments with no new search, change PBEsol's binding by +0.02 eV, which is added to each method's value. They also decide between places within 0.08 eV.", "search": "At the core the learned potential PET-MAD made 39 relaxations, from unlike sites and from random leaps. DFT relaxed 5 structures: the lowest of those and some sites picked for their strain or bonding. The perfect crystal was searched likewise, with 1 in DFT.", "known_errors": "This kind of calculation narrowly missed its check against measurements. r²SCAN gave 9 of 13 bindings within a factor of 1.5 (median error 18%), while H in Al, N in Fe, O in Ta and Ag in Al were 36 to 70% too weak. Differences between like cases had 13 of 16 signs right, but a median error of 53%, where 50% was allowed. That covers only the hosts Al, Fe, Ni, Cu, Ag, Ta and W. In a test with embedded-atom potentials, this cell bound a vacancy 16% more strongly in Al and 26% more strongly in Cu than a cell over twice as wide. In 5 DFT repeats, a line at least half as long again changed the binding by 0.015 eV (3%) on average. In 11 random cases, a search twice as wide and from another seed changed none by over 0.03 eV (3%). On nine bindings in Al, Cu, Mo and W, eight of them in smaller cells, r²SCAN in VASP differed by 0.012 eV (2%) on average, and by at most 0.035 eV (9%). On 27 in Al, Nb and Ta it differed by 0.029 eV (4%) on average, and most for Fe, whose moments differed too: by 0.12 eV (14%) in Ta, and by 0.23 eV in Nb, where our DFT code found no binding. In 58 tests of r²SCAN, PBEsol and RPBE on small cells, these settings gave forces within 0.5% of those at 600 eV with the default cores.", "binding_energy_eV": {"PBEsol": 0.11, "r²SCAN": 0.12, "RPBE": 0.11}, "agreement": "All find attraction. They span 0.01 eV, or 9% of their mean size.", "by_place": {"about": "PBEsol's binding at each unlike place that it relaxed, on the relaxations' mesh, plus the finer meshes' change of the best place's binding. So the other rows can be 0.1 eV off.", "columns": ["x from the core's middle (Å)", "y", "the clean site's volume (% over the crystal's)", "nearest atoms", "binding (eV)"], "rows": [[-4.5, 1.5, 5.6, "13 Ag at 2.81–3.49 Å", 0.11], [-6.1, 1.6, 5.7, "13 Ag at 2.81–3.35 Å", 0.11], [18.1, -0.4, 0.0, "12 Ag at 2.87–2.91 Å", -0.01, "between the dislocations"], [-5.4, -0.8, -2.0, "11 Ag at 2.76–2.96 Å", -0.04], [-5.5, -3.2, -2.1, "12 Ag at 2.80–2.95 Å", -0.09]]}, "structures_in_PBEsol": {"about": "Of the main states. Atoms are given in Å from the guest, with z along the line, and at the core y normal to {111}. The crystal's nearest neighbours are 2.87 Å apart. A Löwdin charge depends on its basis, and suits only a comparison of the two places.", "clean_core": {"atoms_unlike_the_crystal's_by_common_neighbour_analysis_in_4.96_ang_of_line": {"hcp": 12, "other": 9}}, "at_the_core": {"ang_from_the_core's_middle": 4.8, "side": "away from the extra half-plane (stretched)", "clean_site's_Voronoi_volume_percent_over_the_crystal's": 5.6, "nearest_atoms": "13 Ag at 2.81–3.49 Å", "ang_off_its_site": 0.0, "host_atoms_that_moved_over_0.3_bonds": 0, "Lowdin_charge_e": -1.24, "moment_added_to_the_cell_muB": 0.0, "atoms": ["In 0.00 0.00 0.00", "Ag 0.46 -2.42 -1.36", "Ag -0.91 -2.41 1.22", "Ag -1.51 2.33 0.66", "Ag 1.57 2.28 0.71", "Ag -1.58 0.03 2.44", "Ag 1.55 -0.02 -2.47", "Ag 0.02 2.29 -1.82", "Ag 1.58 -0.02 2.55", "Ag -1.59 0.03 -2.57", "Ag 3.11 -0.02 0.06", "Ag -3.13 0.08 -0.12", "Ag 1.83 -2.40 1.07", "Ag -2.27 -2.36 -1.20", "Ag 0.03 2.28 3.17", "Ag 3.07 2.26 -1.77", "Ag 3.20 -2.37 -1.46", "Ag -3.00 2.38 -1.85"]}, "in_the_perfect_crystal": {"nearest_atoms": "12 Ag at 2.89–2.90 Å", "ang_off_its_site": 0.0, "host_atoms_that_moved_over_0.3_bonds": 0, "Lowdin_charge_e": -1.28, "moment_added_to_the_cell_muB": 0.0, "atoms": ["In 0.00 0.00 0.00", "Ag -1.45 0.00 -2.50", "Ag 1.45 0.00 2.50", "Ag 1.45 0.00 -2.50", "Ag 1.45 2.36 0.83", "Ag -1.45 0.00 2.50", "Ag -1.45 -2.36 -0.83", "Ag -1.45 2.36 0.83", "Ag 1.45 -2.36 -0.83", "Ag -2.89 0.00 0.00", "Ag 0.00 2.36 -1.67", "Ag 2.90 0.00 0.00", "Ag 0.00 -2.36 1.67", "Ag 0.00 2.35 3.31", "Ag 0.00 -2.35 -3.31", "Ag -2.87 2.35 -1.66", "Ag 2.87 -2.35 1.66", "Ag 2.88 2.34 -1.66", "Ag -2.88 -2.35 1.66"]}}, "run_times": ["PBEsol relaxation of the host alone in the dipole's cell, with a search for lower electronic states, in our DFT code (744 atoms): 207 s on one H200.", "a search of a defect's sites and shapes, with the learned potential PET-MAD, 2 runs (288 to 744 atoms): 134 to 154 s each on 16 vCPUs (AMD EPYC, Intel Xeon).", "PBEsol relaxation of the defect in the dipole's cell, with a search for lower electronic states, in our DFT code, 5 runs (744 atoms): 200 to 205 s each on one H100.", "PBEsol single point of the host alone in the dipole's cell, on a finer mesh, in our DFT code (744 atoms): 96 s on one H200.", "PBEsol single point of the defect in the dipole's cell, on a finer mesh, in our DFT code, 2 runs (744 atoms): 199 to 203 s each on one H100.", "r²SCAN single point of the defect in the dipole's cell, with a search for lower electronic states, in our DFT code (744 atoms): 306 s on one H100.", "r²SCAN single point of the host alone in the dipole's cell, with a search for lower electronic states, in our DFT code (744 atoms): 300 s on one H100.", "RPBE single point of the defect in the dipole's cell, with a search for lower electronic states, in our DFT code (744 atoms): 200 s on one H100.", "RPBE single point of the host alone in the dipole's cell, with a search for lower electronic states, in our DFT code (744 atoms): 197 s on one H200.", "PBEsol relaxation of the host alone in the perfect supercell, with a search for lower electronic states, in our DFT code (288 atoms): 394 s on 32 vCPUs (AMD EPYC).", "PBEsol relaxation of the defect in the perfect supercell, with a search for lower electronic states, in our DFT code (288 atoms): 29 s on one H100.", "PBEsol single point of the host alone in the perfect supercell, on a finer mesh, in our DFT code (288 atoms): 27 s on one H200.", "PBEsol single point of the defect in the perfect supercell, on a finer mesh, in our DFT code (288 atoms): 27 s on one H100.", "r²SCAN single point of the defect in the perfect supercell, with a search for lower electronic states, in our DFT code (288 atoms): 41 s on one H100.", "r²SCAN single point of the host alone in the perfect supercell, with a search for lower electronic states, in our DFT code (288 atoms): 821 s on 32 vCPUs (AMD EPYC).", "RPBE single point of the defect in the perfect supercell, with a search for lower electronic states, in our DFT code (288 atoms): 27 s on one H100.", "RPBE single point of the host alone in the perfect supercell, with a search for lower electronic states, in our DFT code (288 atoms): 510 s on 32 vCPUs (AMD EPYC)."]}